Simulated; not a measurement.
{"reaction": "NH3 + SiCl(OSiH3)3 → HCl + Si(NH2)(OSiH3)3", "site": "SiCl(OSiH3)3 stands for a chloride. The surface is silica.", "what": "Exchange. It breaks H–N and Si–Cl, and makes H–Cl and Si–N.", "about": "In area-selective deposition, unwanted growth often starts at a few sites or flaws of the surface that should stay bare. This is one first reaction at such a site, of a precursor, a fragment of one, an inhibitor, a co-reactant or a by-product. The second reactant is a small molecule that stands for one site of a surface, and its other groups only cap the bonds that would go on into the solid. It's free in the gas, so it lacks the solid's stiffness, crowding and neighbouring sites, and a cap that bends round and binds can set a value or a trend. Each molecule is taken as a monomer, though some dimerise, as many of Al's do. The entropies and rates are those of two free molecules, so they don't give a chance of sticking to a surface. The reaction was listed by rule, so the same pair may react faster in another way, and its molecules may never have been made. A complex may be held by a cap, and needn't be the lowest. Formulas show which atoms were joined at the start, and no multiple bonds.", "method": {"program": "PySCF 2.15.1, in Gaussian basis sets with density fitting. Elements beyond Kr have scalar-relativistic core potentials, and lighter ones no relativity.", "search": "The learned potential OrbMol-v2 searched each molecule's shapes, conformers and spins. It sought the path from random guesses with the bonds half made, and by drawing the free molecules together, and followed each saddle down on both sides. Isomers of one complex are taken to interconvert freely.", "structures": "The lowest few forms of each molecule and the lowest path's saddles were relaxed in ωB97X-D3(BJ), in def2-TZVP with def2-SVP on C and H. So were that path's intermediates, and the reactants' complex and the deepest one where the potential binds them by over 34 kJ/mol, in one whole spin. That functional also gave the harmonic vibrations (by finite differences), the dipoles, the Mayer bond orders and the Hirshfeld charges, whose free atoms are spherical, spin-restricted Hartree–Fock ones.", "energies": "Single points on those structures in def2-TZVPD, with no counterpoise correction. ωB97M-V is the main method, and each molecule has the spin that is lowest in it. Open shells are unrestricted, and so is a singlet saddle, pair's complex or molecule with a partly filled d shell, where ωB97X-D3(BJ) finds that lower. Those states were tested for stability only in that functional, from which the others start. The d⁰ molecules of Cr, Ru and Os were tested too, unless a doubt says otherwise, but are taken as open shells only where all four functionals prefer that by 8 kJ/mol or more, since exact exchange favours it. Other singlet molecules are restricted and untested. r²SCAN has no exact exchange, and usually puts barriers too low. Spin–orbit coupling is left out, but for the levels of free O, OH and halogen atoms, which are from separate first-order PBE0 runs in our DFT code.", "CCSD(T)": "On restricted Hartree–Fock orbitals with a frozen core, in def2-TZVPP, plus MP2's change on going to def2-QZVPP. It isn't extrapolated to a complete basis. Transition metals' outer s and p shells, and the d shells of Ga to Br and In to I, are correlated in these valence bases with no counterpoise correction, which overbinds their saddles and complexes (by up to 26 kJ/mol, or 39%, in a few tests in MP2).", "thermal_terms": "Ideal gases at 1 bar, of rigid rotors with unscaled harmonic vibrations, each in one conformer. The entropy of modes under about 100 cm⁻¹ is damped by Grimme's formula. All the methods share these terms.", "rates": "Transition-state theory from the free reactants over each saddle, with Eckart's tunnelling. That is in series with their meeting, as hard spheres 5 Å across, and with the products' parting, by detailed balance with such a meeting (or for a single product, with its falling apart at kT/h). They're forward rates, in the limit of high pressure, with any complex in a steady state. An error of 10 kJ/mol changes one eightfold at 300 °C. The shared entropies' error can be tenfold too, and isn't in the spread."}, "known_errors": ["Against measurements on small molecules, ωB97M-V missed three of our five marks. Its reaction enthalpies are off by 7 kJ/mol on average (8%) in 27 cases with no transition metal, which passed, and by 20 (24%) in 14 with one, which missed. Its 16 rates of abstraction are off threefold on average, which passed. Its 12 other rates are off twentyfold, and their changes between like cases by 106%, which missed. The worst are its only two of transition metals: Ti(NMe2)4 with NH3 is ten million times too slow, for no known reason, and Fe(CO)4 with H2, which changes spin, 20,000 times too fast. Its 20 activation energies are off by 7 kJ/mol (42%), which missed. In that order CCSD(T), which lacks that Ti case, is off by 6%, 16%, elevenfold, eightfold and 21%. Four more cases have no calculated rate. Nearly all the rates are of silanes and germanes, and none is of Mo, W, Ru, Rh or Ir, nor of an exchange between centres, a silylation, an addition to an oxo or a transfer of O.", "In 47 random cases with a rate, most of them small, a separate search from other random starts gave one over ten times higher in 1 (2%), by 300,000 times, and over ten times lower in 2.", "DFT refines only the potential's lowest saddle for a stage, unless that fails. ", "No site's model was checked against a measurement on a surface. So a small difference between two sites may be chance."], "molecules": {"NH3": {"spin": "singlet", "reacting_bonds": ["H–N 1.01 Å, order 1.00"], "dipole_D": 1.7, "symmetry_number": 3}, "SiCl(OSiH3)3": {"spin": "singlet", "reacting_bonds": ["Si–Cl 2.06 Å, order 1.12"], "charges_e": ["Si +0.57"], "dipole_D": 0.12, "symmetry_number": 3}, "HCl": {"spin": "singlet", "reacting_bonds": ["H–Cl 1.28 Å, order 0.99"], "dipole_D": 1.26, "symmetry_number": 1}, "Si(NH2)(OSiH3)3": {"spin": "singlet", "reacting_bonds": ["Si–N 1.70 Å, order 1.31"], "charges_e": ["Si +0.58"], "dipole_D": 1.16, "symmetry_number": 1}}, "reaction_enthalpy_at_298_K_kJ_mol": {"ωB97M-V": 28.9, "PW6B95-D3(BJ)": 31.2, "PBE0-D3(BJ)": 31.6, "r²SCAN-D4": 31.8, "CCSD(T)": 29.1, "range": "2.9 kJ/mol, 10% of their mean size", "signs": "agree"}, "of_which_zero_point_kJ_mol": -7.6, "reaction_entropy_at_298_K_J_mol_K": -0.8, "ωB97M-V_reaction_free_energy_at_1_bar_kJ_mol": {"100 °C": 28.7, "200 °C": 27.9, "300 °C": 26.9, "400 °C": 25.6}, "paths": [{"whole_spin": "singlet", "tries": 200, "path": "The lowest found. A lower one may exist.", "stages": [{"saddle_between": "the reactants' complex and the products' complex, by descents on the potential, whose saddle is like this one", "imaginary_mode_cm-1": "121i", "enthalpy_over_the_free_reactants_at_298_K_kJ_mol": {"ωB97M-V": 30.4, "PW6B95-D3(BJ)": 29.6, "PBE0-D3(BJ)": 28.5, "r²SCAN-D4": 31.3, "CCSD(T)": 40.4, "range": "11.9 kJ/mol, 37% of their mean size", "signs": "agree"}, "of_which_zero_point_kJ_mol": 15.9, "entropy_at_298_K_J_mol_K": -180.6, "parting": ["H–N 1.03 Å, order 0.89", "Si–Cl 2.68 Å, order 0.41"], "forming": ["H–Cl 2.17 Å, order 0.13", "Si–N 1.88 Å, order 0.83"], "charge_on_the_first_reactants_atoms_e": 0.4, "structure_Å": "N 0.00 0.00 0.00; H -1.01 -0.14 0.00; H 0.33 -0.04 0.96; H 0.52 -0.70 -0.54; Si -1.06 3.93 0.51; H -0.43 4.15 1.84; H -2.52 4.17 0.62; H -0.46 4.88 -0.47; O -0.84 2.38 0.02; Si 0.44 1.67 -0.73; Cl 2.33 -0.05 -1.55; O 1.69 2.43 -0.06; Si 3.34 2.53 -0.21; H 4.01 1.43 0.52; H 3.68 3.81 0.47; H 3.77 2.62 -1.63; O 0.08 1.76 -2.29; Si 0.77 1.46 -3.77; H 0.66 0.03 -4.13; H 2.15 1.97 -3.85; H -0.08 2.24 -4.72"}]}], "rates": {"°C": [100, 200, 300, 400], "log10_rate_constant_cm3_per_molecule_and_s": {"ωB97M-V": [-20.0, -18.8, -17.9, -17.3], "PW6B95-D3(BJ)": [-19.9, -18.7, -17.9, -17.3], "PBE0-D3(BJ)": [-19.7, -18.6, -17.8, -17.2], "r²SCAN-D4": [-20.1, -18.9, -18.0, -17.4], "CCSD(T)": [-21.4, -19.9, -18.9, -18.1], "range": [1.7, 1.3, 1.1, 0.9]}, "ωB97M-V_log10_chance_per_collision": [-10.7, -9.6, -8.8, -8.2], "ωB97M-V_limited_at_300_°C_by": "a saddle", "ωB97M-V_tunnelling_factor_at_the_highest_saddle": [1.0, 1.0, 1.0, 1.0]}, "run_times": ["search over shapes, conformers and spins, with the learned potential OrbMol-v2, 4 runs (2 to 19 atoms): 10 to 65 s each on 4 vCPUs (AMD EPYC, Intel Xeon).", "ωB97X-D3(BJ) relaxations and vibrations, and single points in four functionals, in PySCF, 2 runs (2 to 4 atoms): 8 to 16 s each on 4 vCPUs (AMD EPYC).", "ωB97X-D3(BJ) relaxations and vibrations, and single points in four functionals, in PySCF, 2 runs (17 to 19 atoms): 846 to 1,183 s each on 16 vCPUs (AMD EPYC).", "search for a reaction's path, with the learned potential OrbMol-v2, 2 runs (21 atoms): 417 to 705 s each on 16 vCPUs (AMD EPYC, Intel Xeon).", "ωB97X-D3(BJ) saddle search and vibrations, and single points in four functionals, in PySCF (21 atoms): 1,731 s on 16 vCPUs (AMD EPYC).", "CCSD(T) in a triple-zeta basis, and MP2 in that and a quadruple-zeta one, in PySCF, 3 runs (17 to 21 atoms): 2,219 to 7,792 s each on 32 vCPUs (AMD EPYC).", "CCSD(T) in a triple-zeta basis, and MP2 in that and a quadruple-zeta one, in PySCF, 2 runs (2 to 4 atoms): 4 to 8 s each on 4 vCPUs (AMD EPYC)."]}